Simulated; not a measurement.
{"formula": "K3Sr3AlP4", "space_group": "P6_3mc", "property": "effective masses", "method": {"name": "r²SCAN+rVV10 without spin–orbit coupling or phonons, as the bare bands' conductivity masses, averaged over each edge's carriers at 300 K", "program": "The DFT code and BoltzTraP2 26.3.1", "known_error": "In our tests against HSE06 with spin–orbit coupling, r²SCAN's mean masses were 8% off for the electrons of 12 semiconductors and 13% off for the holes of nine, which were mostly too light."}, "notes": ["A carrier's mass is the harmonic mean over directions.", "The distance to the next band is the least at one k-point, among the states within 0.1 eV of the edge.", "The remaining notes are on the crystal's structure and ground state.", "The gap in r²SCAN+rVV10 is typically 20 to 30% too narrow, by our tests."], "values": {"electron_mass_mₑ": 0.4, "electron_masses_by_direction_mₑ": {"in the ab plane": 0.39, "along c": 0.43}, "electron_density_of_states_mass_mₑ": 0.36, "effective_density_of_conduction_states_at_300_K_per_cm3": 5.5e+18, "conduction_bottom_at": "Γ", "distance_to_the_next_conduction_band_eV": 0.75, "hole_mass_mₑ": 0.95, "hole_masses_by_direction_mₑ": {"in the ab plane": 3.2, "along c": 0.39}, "hole_density_of_states_mass_mₑ": 1.5, "effective_density_of_valence_states_at_300_K_per_cm3": 4.7e+19, "valence_top_at": "Γ", "distance_to_the_next_valence_band_eV": 0.1}, "structure": {"cell": {"a": 9.904, "c": 7.391}, "sites": [["K", "6c", 0.1347, 0.8653, 0], ["Sr", "6c", 0.4738, 0.5262, 0.3201], ["Al", "2b", "1/3", "2/3", 0.7009], ["P", "2b", "1/3", "2/3", 0.0352], ["P", "6c", 0.2013, 0.7987, 0.5945]], "relaxed_in": "r²SCAN+rVV10", "starting_structure": "a guess, made by putting other elements into another crystal's structure, and relaxing or resizing it with learned potentials"}, "ground_state": {"method": "r²SCAN+rVV10", "program": "dft", "energy_above_hull_meV_per_atom": 0, "magnetic_order": "none"}, "run_times": {"this_property": ["r²SCAN+rVV10 single point with band energies, 6 runs (22 atoms, 3×3×3 k-mesh): from 8 s (bands at 20 k-points) to 73 s (bands at 320 k-points) on 16 vCPUs, summing to 3.2 min.", "BoltzTraP2, band interpolation and Boltzmann transport (22 atoms, 8 bands, 178 irreducible k-points): 7 s on 4 vCPUs (Intel Xeon).", "Together these used 52 vCPU-minutes."]}}